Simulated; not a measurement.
{"series": "Wet etching by OH⁻ with N(CH₃)₄⁺, with 3 further water molecules: Si(OH)₂ in a ring of O and SiH₂", "what_changes": "the ring's size", "about": "These values are gathered from the members' own records, and the series may have further members that aren't given here. A pair of members is compared in the methods that have both. The methods disagree on it if two put it in opposite orders, each by more than any stated margin, and it's otherwise too close to tell if one is within that margin. Signs are counted likewise. A percentage is null where the mean size is within the margin. Agreement between methods doesn't show that they're right.", "quantities": [{"quantity": "the free-energy barrier at 25 °C, in kJ/mol, as the largest rise from the separate reactants, their complex or an intermediate", "methods_and_checks": ["Each cluster is a free molecule, whose name gives the bond that breaks after a dash, or as atoms 1 and 2 of its SMILES, and one step's rate isn't a film's etch rate. The functionals' values are def2-TZVPD single points by PySCF 2.15.1, in SMD water unless another continuum is named, on B3LYP-D4's structures, which a learned potential proposed, and with B3LYP-D4's vibrations. Any CCSD(T) is Psi4 1.11's DLPNO, with MP2's correction to the basis limit and ωB97M-V's solvation. The separate reactants are the cluster alone, and the etchant with its waters, each at 1 mol/L but for water, which is pure. Every method's barrier is along the path whose top is the lowest found by ωB97M-V, though it may start from a minimum beside that path, and every method's highest free energy is on that same path, which needn't be the lowest by the other methods. These calculations missed their check against measurements. ωB97M-V's barriers are 13 kJ/mol (17%) off on average for molecules in water, and order 49 of 53 clearly different pairs rightly, but its differences are about as far off as the measured ones are large. Against films' etch rates it's 27 kJ/mol (30%) off for Si, Ge and their compounds, and 44 (54%) too low for metals' oxides. It orders only 24 of 35 clear pairs of films rightly, and wrongly makes nitride faster than silica in dilute HF, and Ge slower than Si in H₂O₂.", "Water's own path also runs in such a bath, so a barrier above water's doesn't mean that this etchant slows the step.", "The etchant's parts start together, and the cost of bringing them together from a dilute bath is left out."], "members": [{"member": "Si(OH)₂–O in the ring Si(OH)₂O(SiH₂O)", "note": "Associative. Its zero leaves out the coming together of C₄H₁₂N⁺ and OH⁻ from a dilute bath, whose free energy is +6 kJ/mol by ωB97M-V at 1 mol/L, from three waters round each.", "ωB97M-V": 37.3, "PBE0-D3(BJ)": 36.8, "r²SCAN-D4": 30.0, "LC-ωPBE-D3(BJ)": 31.9, "ωB97M-V in C-PCM": 40.5}, {"member": "Si(OH)₂–O in the ring Si(OH)₂O(SiH₂O)₂", "note": "Associative. Its zero leaves out the coming together of C₄H₁₂N⁺ and OH⁻ from a dilute bath, whose free energy is +6 kJ/mol by ωB97M-V at 1 mol/L, from three waters round each.", "ωB97M-V": 55.9, "PBE0-D3(BJ)": 59.4, "r²SCAN-D4": 54.0, "LC-ωPBE-D3(BJ)": 55.4, "ωB97M-V in C-PCM": 57.6}, {"member": "Si(OH)₂–O in the ring Si(OH)₂O(SiH₂O)₃", "note": "Associative. Its zero leaves out the coming together of C₄H₁₂N⁺ and OH⁻ from a dilute bath, whose free energy is +6 kJ/mol by ωB97M-V at 1 mol/L, from three waters round each.", "ωB97M-V": 52.8, "PBE0-D3(BJ)": 58.2, "r²SCAN-D4": 52.7, "LC-ωPBE-D3(BJ)": 57.2, "ωB97M-V in C-PCM": 49.0}, {"member": "Si(OH)₂–O in the ring Si(OH)₂O(SiH₂O)₄", "note": "Associative. Its zero leaves out the coming together of C₄H₁₂N⁺ and OH⁻ from a dilute bath, whose free energy is +6 kJ/mol by ωB97M-V at 1 mol/L, from three waters round each.", "ωB97M-V": 64.7, "PBE0-D3(BJ)": 70.8, "r²SCAN-D4": 63.8, "LC-ωPBE-D3(BJ)": 70.6, "ωB97M-V in C-PCM": 51.7}], "agreement": {"margin": 4.0, "all methods": {"on_each_member's_sign": {"agree": 4, "disagree": 0}, "on_each_pair's_order": {"agree": 3, "disagree": 1, "too_close_to_tell": 2}}, "PBE0-D3(BJ) against ωB97M-V": {"on_each_member's_sign": {"agree": 4, "disagree": 0}, "on_each_pair's_order": {"agree": 5, "disagree": 0, "too_close_to_tell": 1}, "mean_difference": 3.62, "mean_absolute_difference_as_percent_of_the_mean_size": 7.4, "mean_absolute_difference_in_changes_between_members_as_percent_of_their_mean_size": 25.4}, "r²SCAN-D4 against ωB97M-V": {"on_each_member's_sign": {"agree": 4, "disagree": 0}, "on_each_pair's_order": {"agree": 5, "disagree": 0, "too_close_to_tell": 1}, "mean_difference": -2.55, "mean_absolute_difference_as_percent_of_the_mean_size": 4.8, "mean_absolute_difference_in_changes_between_members_as_percent_of_their_mean_size": 26.5}, "LC-ωPBE-D3(BJ) against ωB97M-V": {"on_each_member's_sign": {"agree": 4, "disagree": 0}, "on_each_pair's_order": {"agree": 5, "disagree": 0, "too_close_to_tell": 1}, "mean_difference": 1.1, "mean_absolute_difference_as_percent_of_the_mean_size": 7.7, "mean_absolute_difference_in_changes_between_members_as_percent_of_their_mean_size": 45.5}, "ωB97M-V in C-PCM against ωB97M-V": {"on_each_member's_sign": {"agree": 4, "disagree": 0}, "on_each_pair's_order": {"agree": 3, "disagree": 1, "too_close_to_tell": 2}, "mean_difference": -2.97, "mean_absolute_difference_as_percent_of_the_mean_size": 10.3, "mean_absolute_difference_in_changes_between_members_as_percent_of_their_mean_size": 63.4}}}, {"quantity": "the path's highest free energy above the separate reactants at 25 °C, in kJ/mol", "methods_and_checks": ["Each cluster is a free molecule, whose name gives the bond that breaks after a dash, or as atoms 1 and 2 of its SMILES, and one step's rate isn't a film's etch rate. The functionals' values are def2-TZVPD single points by PySCF 2.15.1, in SMD water unless another continuum is named, on B3LYP-D4's structures, which a learned potential proposed, and with B3LYP-D4's vibrations. Any CCSD(T) is Psi4 1.11's DLPNO, with MP2's correction to the basis limit and ωB97M-V's solvation. The separate reactants are the cluster alone, and the etchant with its waters, each at 1 mol/L but for water, which is pure. Every method's barrier is along the path whose top is the lowest found by ωB97M-V, though it may start from a minimum beside that path, and every method's highest free energy is on that same path, which needn't be the lowest by the other methods. These calculations missed their check against measurements. ωB97M-V's barriers are 13 kJ/mol (17%) off on average for molecules in water, and order 49 of 53 clearly different pairs rightly, but its differences are about as far off as the measured ones are large. Against films' etch rates it's 27 kJ/mol (30%) off for Si, Ge and their compounds, and 44 (54%) too low for metals' oxides. It orders only 24 of 35 clear pairs of films rightly, and wrongly makes nitride faster than silica in dilute HF, and Ge slower than Si in H₂O₂.", "Water's own path also runs in such a bath, so a barrier above water's doesn't mean that this etchant slows the step.", "The etchant's parts start together, and the cost of bringing them together from a dilute bath is left out."], "members": [{"member": "Si(OH)₂–O in the ring Si(OH)₂O(SiH₂O)", "ωB97M-V": 2.0, "PBE0-D3(BJ)": 0.2, "r²SCAN-D4": -7.5, "LC-ωPBE-D3(BJ)": 0.7, "ωB97M-V in C-PCM": -2.1}, {"member": "Si(OH)₂–O in the ring Si(OH)₂O(SiH₂O)₂", "ωB97M-V": 31.2, "PBE0-D3(BJ)": 32.6, "r²SCAN-D4": 26.1, "LC-ωPBE-D3(BJ)": 33.3, "ωB97M-V in C-PCM": 24.2}, {"member": "Si(OH)₂–O in the ring Si(OH)₂O(SiH₂O)₃", "ωB97M-V": 32.6, "PBE0-D3(BJ)": 35.8, "r²SCAN-D4": 29.3, "LC-ωPBE-D3(BJ)": 38.1, "ωB97M-V in C-PCM": 25.0}, {"member": "Si(OH)₂–O in the ring Si(OH)₂O(SiH₂O)₄", "ωB97M-V": 28.3, "PBE0-D3(BJ)": 34.5, "r²SCAN-D4": 26.2, "LC-ωPBE-D3(BJ)": 35.0, "ωB97M-V in C-PCM": 15.9}], "agreement": {"margin": 4.0, "all methods": {"on_each_member's_sign": {"agree": 3, "disagree": 0, "too_close_to_tell": 1}, "on_each_pair's_order": {"agree": 3, "disagree": 0, "too_close_to_tell": 3}}, "PBE0-D3(BJ) against ωB97M-V": {"on_each_member's_sign": {"agree": 3, "disagree": 0, "too_close_to_tell": 1}, "on_each_pair's_order": {"agree": 3, "disagree": 0, "too_close_to_tell": 3}, "mean_difference": 2.25, "mean_absolute_difference_as_percent_of_the_mean_size": 13.4, "mean_absolute_difference_in_changes_between_members_as_percent_of_their_mean_size": 27.2}, "r²SCAN-D4 against ωB97M-V": {"on_each_member's_sign": {"agree": 3, "disagree": 0, "too_close_to_tell": 1}, "on_each_pair's_order": {"agree": 3, "disagree": 0, "too_close_to_tell": 3}, "mean_difference": -5.0, "mean_absolute_difference_as_percent_of_the_mean_size": 21.3, "mean_absolute_difference_in_changes_between_members_as_percent_of_their_mean_size": 25.3}, "LC-ωPBE-D3(BJ) against ωB97M-V": {"on_each_member's_sign": {"agree": 3, "disagree": 0, "too_close_to_tell": 1}, "on_each_pair's_order": {"agree": 3, "disagree": 0, "too_close_to_tell": 3}, "mean_difference": 3.25, "mean_absolute_difference_as_percent_of_the_mean_size": 16.6, "mean_absolute_difference_in_changes_between_members_as_percent_of_their_mean_size": 28.9}, "ωB97M-V in C-PCM against ωB97M-V": {"on_each_member's_sign": {"agree": 3, "disagree": 0, "too_close_to_tell": 1}, "on_each_pair's_order": {"agree": 4, "disagree": 0, "too_close_to_tell": 2}, "mean_difference": -7.78, "mean_absolute_difference_as_percent_of_the_mean_size": 33.0, "mean_absolute_difference_in_changes_between_members_as_percent_of_their_mean_size": 26.9}}}]}